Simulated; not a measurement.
{"what": "the Hf 4f XPS line, atom by atom", "series": ["the Hf 4f line in this stack, by the atom's bonds and depth, with typical atoms of the commonest and the most unlike bondings"], "stack": "amorphous La₂O₃ on amorphous HfO₂", "model": "The clean cell has 210 atoms and is 11.0 × 11.0 Å in the plane. It repeats 13 Å of amorphous La₂O₃ and 12 Å of amorphous HfO₂, with no vacuum. The periodic stack has 13 Å of amorphous La₂O₃ and 12 Å of amorphous HfO₂, with two abrupt interfaces and no hydrogen. Both glasses were melted and quenched together, with walls to keep their cations from mixing, on the learned potential NEP89, and then annealed on the learned potential PET-MAD, while a restraint kept the layers from polarising along the normal. This one was chosen from 8 that r²SCAN relaxed, by their energies, gaps, built-in fields and odd coordinations. r²SCAN aged it by keeping whichever of 280 local disturbances lowered it, and relaxed its atoms and its period at a fixed area. It is one model of many possible local structures.", "method": "XPS binding energies by ΔSCF in VASP 6.6.1, with plane waves to 420 eV and PAW potentials, in the screened hybrid HSE06, the meta-GGA r²SCAN and the GGA PBEsol, each self-consistent. A binding energy is the total energy with one core electron taken from one atom, less the ground state's, with the atoms held. The valence electrons relax about the hole. The hole is spherical and has no spin, and the other core electrons are frozen, so there are no multiplets, spin–orbit splittings, satellites or widths. The structures were relaxed beforehand in our DFT code's HSE06. The runs have the one k-point (¼, ¼, ¼). The electron leaves the cell, and the hole's periodic images are removed by this study's own solution of Komsa and Pasquarello's model, with the layers' calculated optical permittivities. That leaves a lone hole at its nearest interface, with the thick layer on each side going on for ever, and with any layer of under 8.5 Å between them as it is. No layer has free carriers. The PAW files are Hf_sv_GW, La and O. VASP's warning from BRMIX comes once, as a charged cell's run starts from neutral atoms' densities, and is harmless there. Where mixing didn't settle, a run went on by direct minimisation, and any error from FEXCP is that first try's.", "known_errors": "Against measurements, this study's HSE06 values (r²SCAN's at metals) were off on average by 0.32 eV (28.4%) in 55 shifts of atoms at interfaces or defects (with the right sign in 50 of the 51 of 0.3 eV or more), 0.33 eV (12.1%) in 16 shifts between layers (with the right sign in 16 of the 16 of 0.3 eV or more) and 0.42 eV (42% of a typical shift of 1 eV) in 38 lines counted from another element's or from a metal's Fermi level. Our marks are 25% with nine right signs in ten for each of the first two groups, and 0.5 eV for the third. By those, the first misses. Without GeO₂'s values, whose miss led us to change Ge's PAW file, the first group was 0.29 eV (26.6%) off, and the first misses. 49 more measured values have no calculated one. A measured peak's assignment to a bonding is itself often inferred, and some were measured on another shell, as Ga's and Ge's 3d. As a test of the frozen core, HSE06's shifts between gas molecules were set against all-electron ΔSCF in PySCF: Hf 4f was, on average over 3 shifts, 0.29 eV (21%) too large. In r²SCAN, a cell of twice the area moved six shifts in three clean stacks by up to 0.04 eV (4% of a shift of 1 eV), and a 4 × 4 mesh of k-points by up to 0.01. A shift between two layers includes this model's interface dipole. Its error can only be judged from the band offsets, which have the functional's own error too.", "notes": ["No hole was made on La, as in tests that pulled its empty 4f shell under the filled levels, and didn't converge."], "conventions": "A shift is positive where the binding energy is higher, and counts from a layer's mean line in the clean stack: Hf 4f from that of the amorphous HfO₂. A mean line is that of the layer's regular inner atoms, with their mean initial state and the mean screening of up to three of them. A shift's initial-state part is that of the core's Kohn–Sham level in the ground state, and its final-state part is the rest, which comes from how the hole is screened. Each binding energy is calculated as a difference from the same line in a gas. A shift uses no measured value. The valence edge of amorphous La₂O₃ is its bulk's, at the layer's middle in the clean stack, in each functional's own bands, and a crystal's includes spin–orbit coupling. Its distance from this cell's last filled level is our DFT code's, with r²SCAN's for PBEsol. A measurement from the Fermi level is higher by that level's height over the edge. An IAO charge is an atom's charge in our DFT code's intrinsic atomic orbitals, in HSE06, without the hole. Atoms keep their numbers in the clean stack. A depth counts from the plane that divides two layers, which an interface's own atoms can lie on either side of. Interface 1 is amorphous La₂O₃ under amorphous HfO₂. Interface 2 is amorphous La₂O₃ over amorphous HfO₂.", "mean_lines": [{"line": "Hf 4f", "layer": "amorphous HfO₂", "inner_atoms": 22, "of_which_a_hole_counts_in_the_mean": 3, "shift_eV": "the zero", "Hf 4f binding energy from the valence edge of amorphous La₂O₃, less that of gaseous HfF₄ from the vacuum, eV": {"HSE06": -10.93, "r²SCAN": -10.24, "PBEsol": -10.06}, "standard_deviation_of_their_initial_state_shifts_in_PBEsol_eV": 0.27, "slope_of_the_layer's_initial_state_shifts_along_z_in_PBEsol_eV_per_nm": -0.1, "part of the line that is screening by the other layers, in the continuum model, eV": 0.0}], "atoms_with_a_hole": [{"atom": "Hf92", "place": "0.8 Å into the amorphous HfO₂ from interface 1", "bonds_angstrom": {"O62": 1.943, "O200": 1.974, "O135": 2.168, "O42": 2.182, "O179": 2.256, "O194": 2.368, "O134": 2.756}, "iao_charge": 1.51, "Hf 4f shift, eV": {"HSE06": -0.35, "r²SCAN": -0.34, "PBEsol": -0.3}, "parts_of_PBEsol's_shift_eV": {"initial_state": -0.28, "final_state": -0.02}}, {"atom": "Hf107", "place": "2.1 Å into the amorphous HfO₂ from interface 1", "bonds_angstrom": {"O190": 2.033, "O147": 2.141, "O165": 2.165, "O135": 2.188, "O179": 2.198, "O152": 2.245, "O151": 2.249}, "iao_charge": 1.56, "Hf 4f shift, eV": {"HSE06": 0.2, "r²SCAN": 0.21, "PBEsol": 0.21}, "parts_of_PBEsol's_shift_eV": {"initial_state": 0.26, "final_state": -0.05}}, {"atom": "Hf103", "place": "4.4 Å into the amorphous HfO₂ from interface 1", "bonds_angstrom": {"O174": 2.114, "O163": 2.115, "O140": 2.137, "O148": 2.154, "O147": 2.176, "O165": 2.272, "O210": 2.328, "O198": 2.493}, "iao_charge": 1.58, "Hf 4f shift, eV": {"HSE06": 0.27, "r²SCAN": 0.28, "PBEsol": 0.27}, "parts_of_PBEsol's_shift_eV": {"initial_state": 0.32, "final_state": -0.05}}, {"atom": "Hf93", "place": "5.0 Å into the amorphous HfO₂ from interface 1", "bonds_angstrom": {"O133": 2.02, "O183": 2.035, "O165": 2.036, "O152": 2.058, "O205": 2.058, "O196": 2.35}, "iao_charge": 1.5, "Hf 4f shift, eV": {"HSE06": -0.28, "r²SCAN": -0.28, "PBEsol": -0.25}, "parts_of_PBEsol's_shift_eV": {"initial_state": -0.3, "final_state": 0.05}}, {"atom": "Hf109", "place": "5.7 Å into the amorphous HfO₂ from interface 2", "bonds_angstrom": {"O185": 2.033, "O195": 2.071, "O176": 2.105, "O174": 2.109, "O172": 2.149, "O55": 2.207}, "iao_charge": 1.58, "Hf 4f shift, eV": {"HSE06": 0.01, "r²SCAN": 0.01, "PBEsol": 0.02}, "parts_of_PBEsol's_shift_eV": {"initial_state": 0.01, "final_state": 0.01}}, {"atom": "Hf96", "place": "3.4 Å into the amorphous HfO₂ from interface 2", "bonds_angstrom": {"O180": 1.93, "O142": 1.963, "O72": 1.976, "O186": 2.072, "O45": 2.079}, "iao_charge": 1.46, "Hf 4f shift, eV": {"HSE06": -0.35, "r²SCAN": -0.35, "PBEsol": -0.31}, "parts_of_PBEsol's_shift_eV": {"initial_state": -0.42, "final_state": 0.11}}, {"atom": "Hf94", "place": "0.4 Å into the amorphous La₂O₃ from interface 2", "bonds_angstrom": {"O54": 1.958, "O90": 1.998, "O50": 2.03, "O145": 2.066, "O175": 2.278, "O60": 2.424}, "iao_charge": 1.47, "Hf 4f shift, eV": {"HSE06": -0.84, "r²SCAN": -0.81, "PBEsol": -0.73}, "parts_of_PBEsol's_shift_eV": {"initial_state": -0.78, "final_state": 0.05}}], "agreement_of_the_functionals_on_those_shifts": {"margin": 0.1, "all methods": {"on_each_atom's_sign": {"agree": 6, "disagree": 0, "too_close_to_tell": 1}, "on_each_pair's_order": {"agree": 17, "disagree": 0, "too_close_to_tell": 4}}, "r²SCAN against HSE06": {"on_each_atom's_sign": {"agree": 6, "disagree": 0, "too_close_to_tell": 1}, "on_each_pair's_order": {"agree": 17, "disagree": 0, "too_close_to_tell": 4}, "mean_difference": 0.00857, "mean_absolute_difference_as_percent_of_the_mean_size": 2.6, "mean_absolute_difference_in_changes_between_atoms_as_percent_of_their_mean_size": 2.5}, "PBEsol against HSE06": {"on_each_atom's_sign": {"agree": 6, "disagree": 0, "too_close_to_tell": 1}, "on_each_pair's_order": {"agree": 17, "disagree": 0, "too_close_to_tell": 4}, "mean_difference": 0.0357, "mean_absolute_difference_as_percent_of_the_mean_size": 10.9, "mean_absolute_difference_in_changes_between_atoms_as_percent_of_their_mean_size": 9.2}}, "PBEsol's initial-state shifts of all the Hf atoms, with no hole": [{"layer": "amorphous HfO₂", "bonded_to": "five O", "atoms": 1, "mean_eV": -0.42}, {"layer": "amorphous HfO₂", "bonded_to": "six O", "atoms": 18, "mean_eV": -0.18, "range_eV": [-0.78, 0.38]}, {"layer": "amorphous HfO₂", "bonded_to": "seven O", "atoms": 19, "mean_eV": 0.03, "range_eV": [-0.45, 0.54]}, {"layer": "amorphous HfO₂", "bonded_to": "eight O", "atoms": 2, "mean_eV": 0.29, "range_eV": [0.26, 0.32]}], "median minutes for one hole on 32 CPUs, with each functional starting from the last one's orbitals": {"PBEsol": 17.9, "r²SCAN": 10.4, "HSE06": 40.5}, "run_times": ["single points of the ground state in VASP, in PBEsol, then r²SCAN, then HSE06 (210 atoms): 5,913 s on 32 vCPUs (Intel Xeon).", "single points with a core hole in VASP, in PBEsol, then r²SCAN, then HSE06, 7 runs (210 atoms): 3,135 to 5,084 s each on 32 vCPUs (AMD EPYC, Intel Xeon)."]}